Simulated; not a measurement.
{"series": "Adsorption of H2S on anatase TiO₂(001)", "what_changes": "how the surface is ended", "about": "These values are gathered from the members' own records, and the series may have further members that aren't given here. A pair of members is compared in the methods that have both. The methods disagree on it if two put it in opposite orders, each by more than any stated margin, and it's otherwise too close to tell if one is within that margin. Signs are counted likewise. A percentage is null where the mean size is within the margin. Agreement between methods doesn't show that they're right.", "quantities": [{"quantity": "adsorption energy, in eV", "methods_and_checks": ["Plane-wave PAW DFT, with one adsorbate in a periodic slab's cell. A learned potential proposed the poses, r²SCAN+rVV10 relaxed the best, and the other functionals took its lowest structure, which they relaxed again on metals and left as it was elsewhere, so another form may be lower in them. Each value is for the lowest structure found in which the adsorbate stays whole, counted from the clean slab and the free adsorbate, and is negative for binding. A member that reacted in every start, or in effect in its lowest structure, is missing. Reactions weren't searched for and no barrier was calculated, so a member with no remark on a lower product may be only metastable too. Members can also differ in their cell, as each one's coverage shows, and unlike surfaces in their slab's thickness and in how fully they're ended."], "members": [{"member": "bare anatase TiO₂(001)", "note": "0.8 per nm²; S bonded to the surface's Ti at 2.61 Å, with 1 Ti–O bond of the slab opened; counted from a metastable form of the clean slab; the search also met a lower product of a reaction, at -1.67 eV in r²SCAN+rVV10; its class is unchecked against measurements", "r²SCAN+rVV10": -0.85, "rev-vdW-DF2": -0.76, "RPBE-D3": -0.77, "HSE06-D3": -1.04, "ωB97M-V": -0.86}, {"member": "fluorinated anatase TiO₂(001), with 4.7 terminal F per nm²", "note": "0.8 per nm²; S bonded to the surface's Ti at 2.65 Å, hydrogen-bonded; its class is unchecked against measurements", "r²SCAN+rVV10": -0.66, "rev-vdW-DF2": -0.51, "RPBE-D3": -0.4, "HSE06-D3": -0.55, "ωB97M-V": -0.57}, {"member": "hydroxylated anatase TiO₂(001), with 4.7 terminal OH per nm²", "note": "0.8 per nm²; hydrogen-bonded; its class is unchecked against measurements", "r²SCAN+rVV10": -0.45, "rev-vdW-DF2": -0.43, "RPBE-D3": -0.46, "HSE06-D3": -0.49, "ωB97M-V": -0.38}], "agreement": {"margin": 0.05, "all methods": {"on_each_member's_sign": {"agree": 3, "disagree": 0}, "on_each_pair's_order": {"agree": 2, "disagree": 1}}, "rev-vdW-DF2 against r²SCAN+rVV10": {"on_each_member's_sign": {"agree": 3, "disagree": 0}, "on_each_pair's_order": {"agree": 3, "disagree": 0}, "mean_difference": 0.0867, "mean_absolute_difference_as_percent_of_the_mean_size": 13.3, "mean_absolute_difference_in_changes_between_members_as_percent_of_their_mean_size": 32.5}, "RPBE-D3 against r²SCAN+rVV10": {"on_each_member's_sign": {"agree": 3, "disagree": 0}, "on_each_pair's_order": {"agree": 2, "disagree": 1}, "mean_difference": 0.11, "mean_absolute_difference_as_percent_of_the_mean_size": 17.9, "mean_absolute_difference_in_changes_between_members_as_percent_of_their_mean_size": 67.5}, "HSE06-D3 against r²SCAN+rVV10": {"on_each_member's_sign": {"agree": 3, "disagree": 0}, "on_each_pair's_order": {"agree": 3, "disagree": 0}, "mean_difference": -0.04, "mean_absolute_difference_as_percent_of_the_mean_size": 17.3, "mean_absolute_difference_in_changes_between_members_as_percent_of_their_mean_size": 75.0}, "ωB97M-V against r²SCAN+rVV10": {"on_each_member's_sign": {"agree": 3, "disagree": 0}, "on_each_pair's_order": {"agree": 3, "disagree": 0}, "mean_difference": 0.05, "mean_absolute_difference_as_percent_of_the_mean_size": 8.7, "mean_absolute_difference_in_changes_between_members_as_percent_of_their_mean_size": 25.0}}}]}